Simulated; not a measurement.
{"property": "energy of slip along a plane", "host": "AlAs", "host_structure": "zinc-blende", "slip": "slip by 1/6[1 1 -2] on (1 1 1), in the glide set", "condition": "+3% of normal strain", "series": ["The slip by 1/6[1 1 -2] on (1 1 1), in the glide set in zinc-blende AlAs, by normal strain"], "definition": "It's the generalised stacking-fault energy: the excess over the perfect crystal, for each unit of area, as the crystal above a plane slips on that below. Its highest value is the unstable fault energy, and isn't a dislocation's Peierls barrier. On the straight path the atoms and the cell relax only along the normal. No atom relaxes along the vector, and the plane keeps its smallest cell, so a lower route may exist. The strain lies along the normal, with the plane's lattice held. Every functional's energy is at r²SCAN's constant normal stress, and counts the work done against that, which is most of the strain's effect, so their agreement on it says little.", "method": "r²SCAN, with plane waves and PAW, in a leaning periodic cell of 14 atoms with no vacuum, and one slip plane in its 24 Å. The learned potential PET-MAD mapped 99 shifts, up to 0.8 Å to either side of the straight path, in the unstrained neutral crystal. It found no route over 4% lower, and r²SCAN's top fell by under 2% when it was shaken and freed sideways. The plane waves faded out smoothly about a cutoff of 390 eV, with Gaussian smearing of 0.05 eV, and energies are taken to zero width. It was relaxed on 7×7×1 (generalised) k-points, and its energy is on 12×12×1 (generalised). The DFT code's search for lower electronic states ran on each final structure, and included magnetic ones. HSE06, PBEsol and LDA repeated the highest points and the end as single points on r²SCAN's structures, at 300, 300 and 300 eV. The structures were scaled by 0.999 for PBEsol and 0.991 for LDA, which brings the pure host to that functional's own volume. HSE06 took the coarser mesh, and its energies add r²SCAN's change from that to the finer one. There is no spin–orbit coupling, and no vibration or temperature. Neighbours are listed out to 3.00 Å, or to 1.22 times the nearest one's distance if that is more.", "known_errors": "The energy of slip hasn't been checked against measurements. Cells half as long again moved six curves' tops by 0.3% on average. A search on a wider grid, with about four times the points, found no lower unbroken path for any of 20 curves drawn at random. The effect of strain or of carriers hasn't been checked against measurements.", "geometry_r2SCAN": {"vector_in_the_printed_cells_ang": [2.008, 1.159, 0.0], "its_length_ang": 2.318, "gap_between_the_atomic_planes_ang": 0.868}, "straight_path": {"highest_energy_mJ_per_m2": {"r2SCAN": 1245, "HSE06": 1258, "PBEsol": 1193, "LDA": 1232}, "agreement": "The methods agree on the sign. They span 65, or 5% of their mean size.", "its_share_of_the_vector": 0.5, "steepest_slope_r2SCAN_GPa": 17.52, "curve_r2SCAN": {"share_of_the_vector": [0.1, 0.2, 0.3, 0.4, 0.5, 0.6, 0.7, 0.8, 0.9, 1.0], "energy_mJ_per_m2": [197, 586, 942, 1169, 1245, 1172, 948, 597, 212, 17.5], "restoring_stress_GPa": [14.73, 17.21, 12.87, 6.56, 0.04, -6.43, -12.69, -16.98, -14.56, 0.0], "expansion_along_the_normal_ang": [0.04, 0.1, 0.16, 0.21, 0.22, 0.2, 0.17, 0.11, 0.06, 0.02], "gap_on_the_mesh_eV": [1.54, 0.91, 0.5, 0.32, 0.28, 0.33, 0.51, 0.89, 1.46, 1.84], "shortest_distance_across_the_plane_ang": ["As–Al 2.39", "As–Al 2.35", "As–Al 2.33", "As–Al 2.32", "As–Al 2.32", "As–Al 2.33", "As–Al 2.33", "As–Al 2.35", "As–Al 2.39", "As–Al 2.48"]}, "at_the_highest_point_r2SCAN": {"on_the_coarser_mesh_mJ_per_m2": 1255, "nearest_inequivalent_atoms": [{"element": "As", "height_ang": -3.92, "neighbours_ang": "3 Al at 2.477, 1 Al at 2.501", "bader_charge_e": -2.08}, {"element": "Al", "height_ang": -3.05, "neighbours_ang": "1 As at 2.469, 3 As at 2.477", "bader_charge_e": 2.1}, {"element": "As", "height_ang": -0.58, "neighbours_ang": "2 Al at 2.323, 1 Al at 2.469", "bader_charge_e": -2.04}, {"element": "Al", "height_ang": 0.58, "neighbours_ang": "2 As at 2.323, 1 As at 2.482", "bader_charge_e": 2.04}, {"element": "As", "height_ang": 3.07, "neighbours_ang": "3 Al at 2.475, 1 Al at 2.482", "bader_charge_e": -2.1}, {"element": "Al", "height_ang": 3.93, "neighbours_ang": "3 As at 2.475, 1 As at 2.500", "bader_charge_e": 2.09}], "cell_ang": [[4.016, 0.0, 0.0], [2.008, 3.478, 0.0], [-1.004, 1.739, 23.855]], "atoms_ang": ["Al 2.008 1.159 0.341", "As 2.008 1.159 2.841", "Al 4.016 2.318 3.716", "As 4.016 2.318 6.217", "Al 2.008 3.478 7.088", "As 2.008 3.478 9.557", "Al 3.012 1.739 10.725", "As 3.012 1.739 13.206", "Al 1.004 2.898 14.073", "As 1.004 2.898 16.574", "Al 3.012 4.057 17.448", "As 3.012 4.057 19.948", "Al 3.012 1.739 20.822", "As 3.012 1.739 23.322"]}}, "energy_at_the_straight_path's_end_mJ_per_m2": {"r2SCAN": 17.5, "HSE06": 15.2, "PBEsol": 10.8, "LDA": 11.8}, "perfect_crystal_r2SCAN": {"space_group": "F-43m (216)", "unstrained_cell_to_which_the_indices_refer": {"a_ang": 5.679, "b_ang": 5.679, "c_ang": 5.679, "alpha": 90.0, "beta": 90.0, "gamma": 90.0}, "bulk_modulus_at_fixed_shape_and_sites_GPa": 76, "unstrained_gap_eV": 1.81, "stress_xx_yy_zz_GPa_tension_positive": [1.0, 1.0, 4.3], "atoms": [{"element": "Al", "neighbours_ang": "3 As at 2.476, 1 As at 2.509", "bader_charge_e": 2.08}, {"element": "As", "neighbours_ang": "3 Al at 2.476, 1 Al at 2.509", "bader_charge_e": -2.08}]}, "run_times": ["r²SCAN relaxation of the perfect crystal, in the DFT code (2 atoms): 7 s on 8 vCPUs (AMD EPYC).", "a search of paths of slip on the learned potential PET-MAD (8 atoms): 23 s on 16 vCPUs (AMD EPYC).", "r²SCAN single points of the perfect crystal, in the DFT code (14 atoms): 130 s on 8 vCPUs (Intel Xeon).", "r²SCAN relaxations and single points along a slip, in the DFT code, 2 runs (14 atoms): 93 to 547 s each on 16 vCPUs (AMD EPYC 9755, Intel Xeon 6975P-C).", "HSE06 single points on r²SCAN's structures, in the DFT code (14 atoms): 231 s on 16 vCPUs (Intel Xeon Platinum 8488C).", "PBEsol search for the perfect crystal's volume, in the DFT code (2 atoms): 4 s on 8 vCPUs (AMD EPYC).", "PBEsol single points on r²SCAN's structures, in the DFT code (14 atoms): 50 s on 16 vCPUs (Intel Xeon 6975P-C).", "LDA search for the perfect crystal's volume, in the DFT code (2 atoms): 10 s on 8 vCPUs (Intel Xeon).", "LDA single points on r²SCAN's structures, in the DFT code (14 atoms): 53 s on 16 vCPUs (AMD EPYC 9755)."]}